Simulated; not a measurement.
{"what": "One Ar atom of 25 eV hits Mo(110), with half a layer of O in threefold hollows (2×1), along the normal, as an ion from a plasma would", "aimed_at": "a point 0.1 Å from the middle of the widest gap between the top atoms", "series": "Other records change one of the energy, the projectile, the angle, the aim and the surface.", "method": "Born–Oppenheimer dynamics on r²SCAN forces from plane-wave PAW DFT in VASP, at a cutoff of 400 eV, with the PAW files Mo_sv_GW, O_GW_new and Ar_GW, the Γ point, Gaussian smearing of 0.2 eV and no dipole correction. Our script moved the atoms by velocity Verlet, with a varying time step. The slab was relaxed in r²SCAN, to forces of 0.03 eV/Å, and starts at rest, with no thermal or zero-point motion. The Ar arrives as a neutral atom with 25 eV far from the surface, and stands for an ion that has been neutralised on its way in. The atoms at the slab's back are on weak springs, with friction and a mass of at least 16 daltons, so that they take up the shock as a deep solid would. Atoms over 5.4 Å to the side of the first contact have a weaker friction, which takes up what would have spread sideways, unless the projectile has touched them or they're off their sites. Spin-polarised states are tried as atoms come loose, but only for H and for those with two or more unpaired electrons when free, and not always for fast ones, which can be taken out from 1 Å beyond a bond's length. If a trial's state is lower, and the atom or group that gains the moment is loose, that gets the difference back as motion, having been pulled back by too high a state. Otherwise the difference is lost. Whatever comes clear of the slab is taken out of the cell, and its energy is corrected for the rest of its way by calculating it and the slab apart. The run ends 60 fs after the last atom had 1 eV or was on its way out, or at a limit of time or steps. It goes on for up to 510 fs after the hardest collision while a halogen, or a projectile heavier than He, is driven in and most of the energy is potential, since it may then rebound. If a bond has changed, an atom other than H is over 2 Å from its place, or the slab has gained or lost an atom, it's then relaxed with its back held, which is a sudden quench.", "surface": "The slab was cut from the bulk crystal, with 4 atomic layers. The lowest 2 are held at the bulk's places. The pattern of O is borrowed from W(110). For this impact it was repeated sideways, to 1.62 times the area and thickened by 2.2 Å of its crystal. The cell is Mo₁₃₀O₁₃, over 182 Å², and 10.0 Å thick. Here only 26 atoms count as its back, and the rest are free.", "known_errors": "This is one trajectory, and no yield or mean. The first collision changes smoothly with the aim and the energy, but what leaves and what damage stays can change wholly with a shift of a few tenths of an Å, as a real surface's vibrations would bring. The surface is undamaged, where one under a plasma is soon disordered. The electrons stay in their ground state, so an ion's neutralisation energy and any heating of the electrons are left out. Along the part of its path that lies no more than 1 Å outside the slab, Lindhard and Scharff's formula puts the projectile's loss to them at 1.7 eV (7% of its energy), which is only a rough guide for so slow an atom. The usual cells' sizes and frictions were tested with the learned potential NEP89 and a ZBL repulsion, on 780 impacts of Ar at 25 to 75 eV on 13 surfaces, against cells of about 800 to 1,500 atoms, which for the amorphous ones were wider but no deeper. The projectile's fate was the same in 97%, and the energy that it kept differed by a mean 0.4% of the impact's. Where either cell lost an atom off its top, both lost as many in about 70%. The counts of broken bonds differed by 28% of their mean. This sort of impact hasn't been checked against measurements.", "depths": "Depths count down from the host's top, which is the highest atom of its own elements in the slab at rest, outside any loose molecule, and are negative above that. Bonds are judged by distance.", "first_atoms_near_the_line_of_flight_in_r²SCAN": [{"atom": "Mo", "depth_Å": 0.08, "off_the_line_by_Å": 1.57, "bonded_to": "10 Mo and 1 O", "its_shortest_bond_Å": 2.03, "Bader_charge_e": 0.36}, {"atom": "Mo", "depth_Å": 0.08, "off_the_line_by_Å": 1.6, "bonded_to": "10 Mo and 1 O", "its_shortest_bond_Å": 2.03, "Bader_charge_e": 0.36}, {"atom": "Mo", "depth_Å": 0.0, "off_the_line_by_Å": 1.77, "bonded_to": "10 Mo and 2 O", "its_shortest_bond_Å": 2.04, "Bader_charge_e": 0.61}, {"atom": "Mo", "depth_Å": 2.27, "off_the_line_by_Å": 0.57, "bonded_to": "14 Mo", "its_shortest_bond_Å": 2.7, "Bader_charge_e": 0.04}], "outcome_in_r²SCAN": "The Ar is reflected, and keeps 2.63 eV (10.5% of its energy). Nothing else leaves within 371 fs. No bond is left broken or new.", "the_trajectory_in_r²SCAN": {"fs": 371, "steps": 139, "the_projectile's_greatest_depth_Å": -0.12, "its_closest_approaches_Å": {"Mo": 1.81, "O": 2.66}, "what_came_clear": [{"what": "Ar", "through": "the top", "clear_after_fs": 191, "kinetic_energy_far_away_eV": 2.63, "degrees_from_the_normal": 10, "turned_by_degrees": 170, "cost_of_the_rest_of_its_way_when_taken_out_eV": 0.03}], "greatest_kinetic_energy_of_one_of_the_slab's_atoms_eV": {"Mo": {"in_the_trajectory": 4.79, "from_a_head-on_collision_of_two_free_atoms": 20.75}, "O": {"in_the_trajectory": 0.37, "from_a_head-on_collision_of_two_free_atoms": 20.42}}, "where_the_energy_is_at_the_end_eV": {"the_motion_of_all_that_left": 2.63, "the_motion_of_all_that_stayed": 6.25, "potential_energy": 9.36, "taken_up_by_friction": 6.68, "lost_by_the_total's_error": 0.07}, "some_steps": {"columns": ["fs", "the projectile's depth, Å", "its kinetic energy, eV", "its nearest atom, Å", "the slab's kinetic energy, eV", "the potential energy, eV"], "rows": [[1.2, -3.84, 25.03, "O 3.78", 0.0, -0.04], [7.1, -3.19, 24.96, "O 3.35", 0.0, 0.0], [13.0, -2.54, 24.56, "O 2.99", 0.0, 0.4], [19.1, -1.89, 23.03, "Mo 2.52", 0.01, 1.91], [25.4, -1.25, 18.22, "Mo 2.06", 0.15, 6.58], [31.5, -0.74, 9.59, "Mo 1.83", 1.34, 14.06], [35.7, -0.51, 5.15, "Mo 1.81", 3.69, 16.14], [68.0, -0.2, 0.41, "Mo 2.46", 9.89, 14.61], [119.0, -1.42, 2.16, "O 2.77", 5.08, 17.31], [137.0, -2.01, 2.48, "O 2.94", 4.93, 16.77], [155.0, -2.63, 2.64, "O 3.19", 6.44, 14.79], [191.0, -3.9, 2.66, "O 3.83", 11.39, 9.06], [233.0, null, null, null, 11.01, 7.98], [359.0, null, null, null, 6.11, 9.8]]}}, "the_hardest_collision": {"about": "The step with the greatest force on the projectile, before anything had left. Its potential energy counts from the slab at rest and the projectile far away, and is a single point in each method on r²SCAN's structures. ", "fs": 31.5, "depth_Å": -0.74, "nearest_atom": "Mo", "distance_Å": 1.83, "r²SCAN_force_eV_per_Å": 21.8, "the_projectile's_kinetic_energy_eV": 9.59, "potential_energy_eV": {"r²SCAN": 14.06, "r²SCAN+rVV10": 13.83, "PBEsol": 12.9, "RPBE": 14.8}, "the_methods'_spread": "1.90 eV, which is 8% of the impact's energy"}, "starting_structure": {"about": "36 atoms at and beneath the first contact, relaxed in r²SCAN. All places are in Cartesian Å, with x and y from the aim, and z from the host's top. The line of flight crosses x = y = 0 at z = 0.00.", "cell": [[-9.076, 10.268, 0.0], [-6.353, -12.835, 0.0], [0.0, 0.0, 24.0]], "atoms": ["O 2.62 -0.16 1.12", "O -2.82 -0.16 1.12", "O 1.72 2.41 1.12", "O -1.92 -2.73 1.12", "O -3.73 2.41 1.12", "O 3.53 -2.73 1.12", "O 0.81 4.98 1.12", "Mo -1.38 -1.10 0.00", "Mo -2.29 1.46 0.00", "Mo 3.16 1.46 0.00", "Mo -0.47 -3.67 0.00", "Mo 4.07 -1.10 0.00", "Mo 2.25 4.03 0.00", "Mo -3.20 4.03 0.00", "Mo 1.21 -1.00 -0.08", "Mo 0.30 1.57 -0.08", "Mo 2.12 -3.56 -0.08", "Mo -0.60 4.14 -0.08", "Mo -4.23 -1.00 -0.08", "Mo -3.33 -3.57 -0.08", "Mo -5.14 1.57 -0.08", "Mo 2.22 0.22 -2.22", "Mo 1.31 2.79 -2.22", "Mo -3.23 0.22 -2.22", "Mo -2.32 -2.35 -2.22", "Mo 3.12 -2.35 -2.22", "Mo -4.14 2.79 -2.22", "Mo -0.52 0.23 -2.27", "Mo 0.39 -2.34 -2.27", "Mo -1.43 2.80 -2.27", "Mo 4.02 2.80 -2.27", "Mo 4.92 0.23 -2.27", "Mo 0.41 1.49 -4.49", "Mo 1.32 -1.08 -4.49", "Mo -1.41 -1.06 -4.49", "Mo -2.32 1.51 -4.49"]}, "run_times": ["r²SCAN relaxation in VASP (143 atoms): 10,318 s on 32 vCPUs (AMD EPYC).", "single points of a free atom or molecule in VASP, in several spin states (r²SCAN) (1 atoms): 32 s on 16 vCPUs (AMD EPYC).", "a leg of a r²SCAN trajectory in VASP, 6 runs (144 atoms): 2,307 to 16,034 s each on 32 vCPUs (AMD EPYC, Intel Xeon).", "single points in VASP (r²SCAN, r²SCAN+rVV10, PBEsol, RPBE), 2 runs (143 to 144 atoms): 1,731 to 2,332 s each on 32 vCPUs (AMD EPYC, Intel Xeon).", "single points of a free atom or molecule in VASP, in several spin states (r²SCAN, r²SCAN+rVV10, PBEsol, RPBE) (1 atoms): 54 s on 16 vCPUs (AMD EPYC).", "r²SCAN relaxation in VASP, after an impact (143 atoms): 4,179 s on 32 vCPUs (AMD EPYC).", "r²SCAN single point in VASP, with Bader's charges by critic2 (143 atoms): 1,373 s on 32 vCPUs (Intel Xeon)."]}